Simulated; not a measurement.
{"formula": "SrTi8S16", "space_group": "P-3m1", "property": "plasma frequency and Fermi velocity", "method": {"name": "r²SCAN+rVV10", "program": "The DFT code and BoltzTraP2 26.3.1", "known_error": "In our tests on 28 metals, its plasma frequencies missed the measured ones by 13% in the median and were mostly too high, most of all in the magnets Fe and FeSn, at 1.7 and 2.6 times the measured."}, "notes": ["BoltzTraP2 interpolated the bands from 352 irreducible k-points. The sums over the Fermi surface are at 300 K, without spin–orbit coupling. The plasma frequency is Drude's, unscreened. All electrons are taken to have one mean free path λ, which isn't calculated. Correlations that make electrons heavier are left out."], "caution": "Some of these results are doubtful; see the notes after them.", "values": {"plasma_frequency_eV": 2.06, "rms_fermi_velocity_1e5_m_per_s": 2.75, "resistivity_times_mean_free_path_1e-16_ohm_m2": 33.3, "lowest_plasma_frequency_eV": 0.07, "highest_plasma_frequency_eV": 2.52, "resistivity_times_mean_free_path_along_best_axis_1e-16_ohm_m2": 22.2, "resistivity_times_mean_free_path_along_worst_axis_1e-16_ohm_m2": null}, "structure": {"cell": {"a": 6.826, "c": 12.973}, "sites": [["Sr", "1a", 0, 0, 0], ["Ti", "2c", 0, 0, 0.2838], ["Ti", "6i", 0.4981, 0.5019, 0.2802], ["S", "2d", "1/3", "2/3", 0.1681], ["S", "2d", "1/3", "2/3", 0.6144], ["S", "6i", 0.1671, 0.8329, 0.3884], ["S", "6i", 0.1673, 0.8327, 0.831]], "relaxed_in": "r²SCAN+rVV10", "starting_structure": "a guess, made by putting other elements into another crystal's structure, and relaxing or resizing it with learned potentials"}, "ground_state": {"method": "r²SCAN+rVV10", "program": "dft", "energy_above_hull_meV_per_atom": 0, "magnetic_order": "none"}, "notes_on_the_results": {"notes": ["The plasma frequency is 2.52 eV in the ab plane and 0.07 along c, with a root mean square of 2.06. On their own k-mesh, these sums have 0.45 states per eV and atom at the Fermi level.", "The resistivity times λ is 22.2 × 10⁻¹⁶ Ω m² in the ab plane and 20000 along c, with a harmonic mean of 33.3. A product of over 999 isn't given as a value, since it is only rough, and the k-mesh's noise can make it far too low.", "A plasma frequency under 0.2 eV may be mostly the k-mesh's noise."]}, "run_times": {"this_property": ["r²SCAN+rVV10 single point with band energies, 7 runs (25 atoms, 108 k-points): from 13 s (bands at 28 k-points) to 56 s (bands at 320 k-points) on 16 vCPUs (AMD EPYC), summing to 4.4 min.", "BoltzTraP2, band interpolation and Boltzmann transport, 4 runs (25 atoms, 10 bands): from 3 s (28 irreducible k-points) to 3 s (352 irreducible k-points) on 4 vCPUs (AMD EPYC), summing to 12 s.", "Together these used 71 vCPU-minutes."]}}